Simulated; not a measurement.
{"series": "Selective deposition: Hf(NMe₂)₄ [tetrakis(dimethylamido)hafnium] on a layer of each inhibitor on bare Ru(10-10)", "what_changes": "the inhibitor", "about": "These values are gathered from the members' own records, and the series may have further members that aren't given here. A pair of members is compared in the methods that have both. The methods disagree on it if two put it in opposite orders, each by more than any stated margin, and it's otherwise too close to tell if one is within that margin. Signs are counted likewise. A percentage is null where the mean size is within the margin. Agreement between methods doesn't show that they're right.", "quantities": [{"quantity": "the whole precursor's adsorption energy on the full layer, in eV", "methods_and_checks": ["Plane-wave PAW DFT on slabs in the DFT code. Learned potentials proposed the structures, r²SCAN+rVV10 converged them, and any other method is a single point on those. Energies have no zero-point terms. Each member has the fastest of its searched reactions, by transition-state theory at 250 °C and 10 Pa, so the sort can change along the series. A product can fall back until its by-product leaves, or until a further step uses it up, which is assumed to take a second. An H atom that splits off an arriving molecule on a metal is assumed not to return. The layer is one packing in a small periodic cell, on an ideal slab, and a missing molecule repeats in every cell. A real layer has a range of gaps, and boundaries and dirt, and can spread aside to make room. A co-reactant can also change it, as by hydrolysing a silane's remaining ligands. So these numbers don't say whether a real film grows. No barrier in a layer has been checked against a measurement. Forty cases on layers were searched again, from another seed and with twice the effort. In r²SCAN+rVV10, 76 bound states moved by 0.06 eV on average (5% of the binding), and three were lower by 0.2 to 0.9 eV. 126 reactions' tops moved by 0.15 eV (13% of their mean distance from the gas's level): 12 were lower by 0.2 to 1.3 eV, and 14 higher by 0.2 to 1.0. So the fastest rate at 250 °C moved over a hundredfold on 17 of 75 faces. Both searches share their potentials and their rules for sites, and can miss the same path. These are calculated steps on ideal slabs, and no forecast of whether or where a film grows, even where the methods agree. A rule that we built on such steps called 22 of 50 published cases of selective deposition rightly (44%), where always saying “no selectivity” gets 25."], "members": [{"member": "SiMe₃(NMe₂) [(dimethylamino)trimethylsilane]", "r²SCAN+rVV10": -1.12, "rev-vdW-DF2": -0.93, "optB88-vdW": -1.4}, {"member": "aniline", "r²SCAN+rVV10": -1.01, "rev-vdW-DF2": -0.87, "optB88-vdW": -1.23}]}, {"quantity": "the energy of the fastest reaction's top on the full layer, from the reactants, in eV", "methods_and_checks": ["Plane-wave PAW DFT on slabs in the DFT code. Learned potentials proposed the structures, r²SCAN+rVV10 converged them, and any other method is a single point on those. Energies have no zero-point terms. Each member has the fastest of its searched reactions, by transition-state theory at 250 °C and 10 Pa, so the sort can change along the series. A product can fall back until its by-product leaves, or until a further step uses it up, which is assumed to take a second. An H atom that splits off an arriving molecule on a metal is assumed not to return. The layer is one packing in a small periodic cell, on an ideal slab, and a missing molecule repeats in every cell. A real layer has a range of gaps, and boundaries and dirt, and can spread aside to make room. A co-reactant can also change it, as by hydrolysing a silane's remaining ligands. So these numbers don't say whether a real film grows. No barrier in a layer has been checked against a measurement. Forty cases on layers were searched again, from another seed and with twice the effort. In r²SCAN+rVV10, 76 bound states moved by 0.06 eV on average (5% of the binding), and three were lower by 0.2 to 0.9 eV. 126 reactions' tops moved by 0.15 eV (13% of their mean distance from the gas's level): 12 were lower by 0.2 to 1.3 eV, and 14 higher by 0.2 to 1.0. So the fastest rate at 250 °C moved over a hundredfold on 17 of 75 faces. Both searches share their potentials and their rules for sites, and can miss the same path. These are calculated steps on ideal slabs, and no forecast of whether or where a film grows, even where the methods agree. A rule that we built on such steps called 22 of 50 published cases of selective deposition rightly (44%), where always saying “no selectivity” gets 25."], "members": [{"member": "SiMe₃(NMe₂) [(dimethylamino)trimethylsilane]", "note": "Hf(NMe₂)₄ → C₈H₂₃HfN₄* + H*, by C–H scission.", "r²SCAN+rVV10": -0.32, "rev-vdW-DF2": -0.07, "optB88-vdW": -0.42}, {"member": "aniline", "note": "[C₆H₅N]H* + Hf(NMe₂)₄ → [C₆H₅N]Hf(NMe₂)₃* + HNMe₂, where the inhibitor's group is in square brackets.", "r²SCAN+rVV10": 0.58, "rev-vdW-DF2": 0.7, "optB88-vdW": 0.27}]}, {"quantity": "the whole precursor's adsorption energy on the layer with one molecule missing, in eV", "methods_and_checks": ["Plane-wave PAW DFT on slabs in the DFT code. Learned potentials proposed the structures, r²SCAN+rVV10 converged them, and any other method is a single point on those. Energies have no zero-point terms. Each member has the fastest of its searched reactions, by transition-state theory at 250 °C and 10 Pa, so the sort can change along the series. A product can fall back until its by-product leaves, or until a further step uses it up, which is assumed to take a second. An H atom that splits off an arriving molecule on a metal is assumed not to return. The layer is one packing in a small periodic cell, on an ideal slab, and a missing molecule repeats in every cell. A real layer has a range of gaps, and boundaries and dirt, and can spread aside to make room. A co-reactant can also change it, as by hydrolysing a silane's remaining ligands. So these numbers don't say whether a real film grows. No barrier in a layer has been checked against a measurement. Forty cases on layers were searched again, from another seed and with twice the effort. In r²SCAN+rVV10, 76 bound states moved by 0.06 eV on average (5% of the binding), and three were lower by 0.2 to 0.9 eV. 126 reactions' tops moved by 0.15 eV (13% of their mean distance from the gas's level): 12 were lower by 0.2 to 1.3 eV, and 14 higher by 0.2 to 1.0. So the fastest rate at 250 °C moved over a hundredfold on 17 of 75 faces. Both searches share their potentials and their rules for sites, and can miss the same path. These are calculated steps on ideal slabs, and no forecast of whether or where a film grows, even where the methods agree. A rule that we built on such steps called 22 of 50 published cases of selective deposition rightly (44%), where always saying “no selectivity” gets 25."], "members": [{"member": "SiMe₃(NMe₂) [(dimethylamino)trimethylsilane]", "r²SCAN+rVV10": -1.35, "rev-vdW-DF2": -1.11, "optB88-vdW": -1.45}, {"member": "aniline", "r²SCAN+rVV10": -1.34, "rev-vdW-DF2": -1.1, "optB88-vdW": -1.44}]}, {"quantity": "the energy of the fastest reaction's top on the layer with one molecule missing, from the reactants, in eV", "methods_and_checks": ["Plane-wave PAW DFT on slabs in the DFT code. Learned potentials proposed the structures, r²SCAN+rVV10 converged them, and any other method is a single point on those. Energies have no zero-point terms. Each member has the fastest of its searched reactions, by transition-state theory at 250 °C and 10 Pa, so the sort can change along the series. A product can fall back until its by-product leaves, or until a further step uses it up, which is assumed to take a second. An H atom that splits off an arriving molecule on a metal is assumed not to return. The layer is one packing in a small periodic cell, on an ideal slab, and a missing molecule repeats in every cell. A real layer has a range of gaps, and boundaries and dirt, and can spread aside to make room. A co-reactant can also change it, as by hydrolysing a silane's remaining ligands. So these numbers don't say whether a real film grows. No barrier in a layer has been checked against a measurement. Forty cases on layers were searched again, from another seed and with twice the effort. In r²SCAN+rVV10, 76 bound states moved by 0.06 eV on average (5% of the binding), and three were lower by 0.2 to 0.9 eV. 126 reactions' tops moved by 0.15 eV (13% of their mean distance from the gas's level): 12 were lower by 0.2 to 1.3 eV, and 14 higher by 0.2 to 1.0. So the fastest rate at 250 °C moved over a hundredfold on 17 of 75 faces. Both searches share their potentials and their rules for sites, and can miss the same path. These are calculated steps on ideal slabs, and no forecast of whether or where a film grows, even where the methods agree. A rule that we built on such steps called 22 of 50 published cases of selective deposition rightly (44%), where always saying “no selectivity” gets 25."], "members": [{"member": "SiMe₃(NMe₂) [(dimethylamino)trimethylsilane]", "note": "Hf(NMe₂)₄ → C₈H₂₃HfN₄* + H*, by C–H scission.", "r²SCAN+rVV10": -0.9, "rev-vdW-DF2": -0.65, "optB88-vdW": -0.86}, {"member": "aniline", "note": "Hf(NMe₂)₄ → C₈H₂₃HfN₄* + H*, by C–H scission.", "r²SCAN+rVV10": -0.76, "rev-vdW-DF2": -0.31, "optB88-vdW": -0.55}]}]}